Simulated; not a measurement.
{"material": "P6₃mc BeO(11-20) on R3m Ga₃PO₇(11-20)", "family": "junctions of semiconductors and insulators", "design": {"substrate": "Ga3PO7", "film": "BeO", "fit": 1}, "method": "One abrupt interface between two stoichiometric slabs in vacuum, at 0 K, with the film strained to the substrate. Indices are on the axes of each space group's standard setting. Each crystal was relaxed beforehand in r²SCAN+rVV10 in VASP. The learned potential PET-MAD ranked its faces and endings, and with D3 chose the arrangement, and but for magnetic metals and some other magnets set the film's thinning and inner displacements and each slab's far face, which DFT holds as they are. r²SCAN+rVV10 in our DFT code (PAW, 480 eV, dipole correction) relaxed up to 6 Å on each side of the interface, and the same atoms of each slab alone, for up to three pairs of endings. The values are those of the pair with the highest work of separation less the cost of its two cuts, which is the potential's less what the bare slabs gain in DFT. That pair's bare substrate is then looked up in a table, made once beforehand, of the slabs that this library's calculations relaxed for the same cut of that face. The lowest in the same cell and on the same k-mesh is taken, unless one on another mesh, or in a smaller cell that tiles this one, is clearly lower. Any with more paired anions is passed over. The table's slab is run as it stands, in this cell and on this k-mesh, and here it's 0.24 J/m² lower than the search's own. So the work of separation, the substrate's bare levels and the dipole are that slab's. The bare film is the search's own, and may not be its lowest. The field that carries the joined cell's band edges to the interface is still fitted with the search's own slab. Band edges are those of the unstrained bulk crystals in HSE06, plus any spin–orbit shift, lined up by the atoms' potentials in each slab's middle, and followed to the interface along any field there. The spin–orbit shifts of Ga₃PO₇ are from r²SCAN in VASP.", "check_against_measurements": {"summary": "The valence offsets were compared with published measurements on 103 pairs, whatever face was measured, and the conduction offsets on 40, many of them derived from measured gaps. They were 0.91 and 0.93 eV off (root mean square). Half of the valence offsets were within 0.38 eV, but 19 missed by over 1 eV, and the worst by 3.9 eV. Sorted afterwards, those with a face that is said to be made neutral by a partly filled plane, or with a warning of a field, did no better than predicting no change, and those with a gap of over 6 eV were about 1.2 eV off. The work and the dipole are unchecked. About a fifth of the library was added after this comparison: most of its magnets, ordered alloys and semimetals, every crystal of over 24 atoms, and those with Pr, Nd or a noble gas.", "properties": {"valence offset": {"bar": "missed, with a mean error in a change of 0.92 eV, against a bar of 0.35 and 1.76 for predicting no change", "least_change_taken_as_resolved": "0.95 eV"}, "conduction offset": {"bar": "missed, with a mean error in a change of 0.70 eV, against a bar of 0.35 and 1.42 for predicting no change", "least_change_taken_as_resolved": "0.95 eV"}}}, "warnings": ["Nothing tests how far the two crystals would react in time, or whether this interface could be grown. Other faces, endings or oxygen contents can give very different values."], "caution": "Some of these results are doubtful; see the notes after them.", "substrate": {"formula": "Ga3PO7", "space_group": "R3m", "lattice_lengths_A": [7.89, 7.89, 6.735], "face": "(11-20)", "cells_in_the_ending": 1, "outer_planes_before_relaxing": "GaO₂, GaPO₃ at 1.5 Å, GaO₂ at 3.0 Å", "on_the_relaxed_bare_face": "each element's outermost atom lies at a depth of 0.0 Å for O, 0.4 Å for Ga and 1.7 Å for P", "hse06_gap_eV": 5.47, "r2scan_rvv10_gap_without_spin_orbit_coupling_eV": 4.2, "spin_orbit_coupling_included": true, "bare_ionisation_energy_eV": 8.56, "bare_electron_affinity_eV": 3.09}, "film": {"formula": "BeO", "space_group": "P6_3mc", "lattice_lengths_A": [2.689, 2.689, 4.366], "face": "(11-20)", "cells_in_the_ending": 1, "outer_planes_before_relaxing": "Be₂O₂, Be₂O₂ at 1.3 Å, Be₂O₂ at 2.7 Å", "on_the_relaxed_bare_face": "each element's outermost atom lies at a depth of 0.0 Å for O and 0.2 Å for Be", "note": "The lattice lengths are the unstrained crystal's, and the bare levels the strained film's.", "hse06_gap_eV": 9.59, "r2scan_rvv10_gap_without_spin_orbit_coupling_eV": 8.51, "spin_orbit_coupling_included": false, "bare_ionisation_energy_eV": 8.58, "bare_electron_affinity_eV": -1.02}, "fit": "3 cells of BeO(11-20) on 2 of Ga₃PO₇(11-20), with [1-10-1] along [1-102], in 61.4 Å² and 254 atoms; the film is strained by +2.8% and −2.2% in the plane and +0.2% along its normal", "values": {"valence_offset_eV": 0.13, "conduction_offset_eV": 4.26, "work_of_separation_J_per_m2": 1.45, "shortest_distance_across_A": 1.63, "interface_dipole_eV": 0.15, "alignment": "between types I and II, as the two valence edges are nearly level"}, "standard_errors": {}, "definitions": {"valence_offset_eV": "The film's valence edge less the substrate's.", "conduction_offset_eV": "The film's conduction edge less the substrate's.", "work_of_separation_J_per_m2": "The energy to part the interface into two relaxed slabs, with the film still strained.", "shortest_distance_across_A": "The shortest distance between an atom of the substrate and one of the film.", "interface_dipole_eV": "How far joining raises the film's levels against the substrate's, from where a common vacuum level puts them."}, "search": ["the learned potential PET-MAD, with D3's dispersion, relaxed 32 placings of 2 pairs of endings, and has a work of separation of 1.71 J/m² for this one, against its own bare slabs", "Ga₃PO₇ ends, before relaxing and in one cell of its face, in GaO₂, GaPO₃ at 1.5 Å, GaO₂ at 3.0 Å", "BeO ends, before relaxing and in one cell of its face, in Be₂O₂, Be₂O₂ at 1.3 Å, Be₂O₂ at 2.7 Å"], "other_endings": ["with Ga₃PO₇ ending in Ga, O₂ at 1.0 Å, GaPO₃ at 2.4 Å, the search's own cells rank 0.75 J/m² behind in the same DFT, and that pair was taken no further"], "bonding": "shortest distance across 1.63 Å (Be–O, the film's atom first); contacts within 1.17 times their covalent radii and 0.7 Å of both atoms' shortest: Be–O 4.9 per nm² at 1.63–1.65 Å, O–Ga 3.3 per nm² at 1.82–1.83 Å", "structure": {"cell_A": [[-2.101, 6.041, 0.0], [-8.056, -6.041, 0.0], [0.0, 0.0, 50.4]], "symbols": "Ga O O Ga P O O O O O Ga Ga O O Ga P O O O O O Ga Ga O O Ga P O O O O O Ga Ga O O Ga P O O O O O Ga Ga O O Ga P O O O O O Ga Ga O O Ga P O O O O O Ga Ga O O Ga P O O O O O Ga Ga O O Ga P O O O O O Ga Ga O O Ga P O O O O O Ga Ga O O Ga P O O O O O Ga Be Be O O Be Be O O Be Be O O Be Be O O Be Be O O Be Be O O Be Be O O Be Be O O Be Be O O Be Be O O Be Be O O Be Be O O Be Be O O Be Be O O Be Be O O Be Be O O Be Be O O Be Be O O Be Be O O Be Be O O Be Be O O Be Be O O Be Be O O Be Be O O Be Be O O Be Be O O Be Be O O Be Be O O Be Be O O Be Be O O Be Be O O Be Be O O Be Be O O Be Be O O Be Be O O Be Be O O", "substrate_atoms": 110, "positions_from_the_learned_potential_A": [[-1.0, 0.81, 8.14], [-4.81, -0.45, 7.66], [-2.55, 2.17, 7.98], [-3.58, -0.84, 8.99], [-3.65, 2.62, 8.99], [-4.73, 1.51, 9.29], [-2.02, 0.14, 9.51], [-4.5, 3.77, 8.43], [-3.07, 2.86, 10.39], [-4.51, -0.97, 10.68], [-0.76, 0.37, 10.9], [-1.86, 3.46, 11.66], [-5.7, 2.02, 11.76], [-1.9, -0.54, 12.03], [-4.53, 2.24, 13.23], [-2.81, -0.54, 13.23], [-3.5, -1.95, 13.23], [-2.91, 3.16, 13.23], [-3.94, 0.46, 13.23], [-1.97, -0.5, 14.49], [-5.66, 2.01, 14.73], [-1.84, 3.42, 14.77], [-0.79, 0.4, 15.64], [-4.61, -1.01, 15.68], [-3.02, 2.52, 15.91], [-3.48, -0.78, 17.18], [-3.86, 2.48, 17.18], [-4.55, 1.07, 17.18], [-1.86, 0.14, 17.18], [-4.99, 3.49, 17.18], [-3.02, 2.52, 18.44], [-4.61, -1.01, 18.67], [-0.79, 0.4, 18.71], [-1.84, 3.42, 19.58], [-5.66, 2.01, 19.62], [-1.97, -0.5, 19.86], [-4.53, 2.24, 21.12], [-2.81, -0.54, 21.12], [-3.5, -1.95, 21.12], [-2.91, 3.16, 21.12], [-3.94, 0.46, 21.12], [-1.96, -0.41, 22.39], [-5.76, 1.97, 22.43], [-1.85, 3.29, 22.68], [-0.56, 0.33, 23.55], [-4.8, -0.8, 23.47], [-2.95, 2.45, 24.07], [-3.46, -0.53, 24.68], [-4.22, 2.76, 24.84], [-5.03, 1.46, 24.92], [-1.71, -0.01, 25.01], [-5.08, 3.78, 24.13], [-4.06, 3.25, 26.3], [-3.98, -0.22, 26.44], [-3.18, 4.97, 26.37], [-6.08, 0.81, 8.14], [-9.89, -0.45, 7.66], [-5.53, -3.87, 7.98], [-8.66, -0.84, 8.99], [-6.62, -3.42, 8.99], [-7.71, -4.53, 9.29], [-7.09, 0.14, 9.51], [-7.48, -2.27, 8.43], [-6.05, -3.18, 10.39], [-9.59, -0.97, 10.68], [-5.84, 0.37, 10.9], [-4.84, -2.58, 11.66], [-8.68, -4.02, 11.76], [-6.98, -0.54, 12.03], [-7.51, -3.8, 13.23], [-7.88, -0.54, 13.23], [-8.58, -1.95, 13.23], [-5.89, -2.88, 13.23], [-9.01, 0.46, 13.23], [-7.05, -0.5, 14.49], [-8.64, -4.03, 14.73], [-4.82, -2.62, 14.77], [-5.87, 0.4, 15.64], [-9.69, -1.01, 15.68], [-6.0, -3.52, 15.91], [-8.56, -0.78, 17.18], [-6.83, -3.56, 17.18], [-7.53, -4.97, 17.18], [-6.94, 0.14, 17.18], [-7.96, -2.56, 17.18], [-6.0, -3.52, 18.44], [-9.69, -1.01, 18.67], [-5.87, 0.4, 18.71], [-4.82, -2.62, 19.58], [-8.64, -4.03, 19.62], [-7.05, -0.5, 19.86], [-7.51, -3.8, 21.12], [-7.88, -0.54, 21.12], [-8.58, -1.95, 21.12], [-5.89, -2.88, 21.12], [-9.01, 0.46, 21.12], [-7.14, -0.55, 22.43], [-8.58, -4.07, 22.65], [-4.8, -2.56, 22.68], [-6.17, 0.54, 23.52], [-9.63, -1.22, 23.64], [-5.59, -3.8, 23.94], [-8.45, -1.12, 25.17], [-6.55, -3.86, 25.18], [-7.28, -5.23, 25.04], [-6.85, -0.2, 25.21], [-7.6, -2.79, 25.01], [-5.72, -3.81, 26.45], [-9.57, -1.63, 26.52], [-5.67, 0.47, 26.41], [-3.2, 1.88, 42.56], [-3.28, 4.42, 42.56], [-3.74, 0.46, 42.73], [-4.08, 3.13, 42.74], [-0.97, 0.93, 41.47], [-3.3, -0.43, 41.47], [-1.69, -0.6, 41.44], [-4.06, -1.93, 41.44], [-3.0, 1.92, 40.06], [-3.37, 4.6, 40.06], [-3.73, 0.41, 40.08], [-4.13, 3.1, 40.08], [-0.96, 0.92, 38.74], [-3.32, -0.43, 38.74], [-1.69, -0.6, 38.74], [-4.06, -1.93, 38.74], [-3.0, 1.92, 37.39], [-3.37, 4.61, 37.39], [-3.74, 0.41, 37.39], [-4.12, 3.1, 37.39], [-0.96, 0.92, 36.04], [-3.32, -0.43, 36.04], [-1.69, -0.6, 36.04], [-4.06, -1.93, 36.04], [-3.0, 1.92, 34.7], [-3.37, 4.61, 34.7], [-3.74, 0.41, 34.7], [-4.12, 3.1, 34.7], [-0.96, 0.92, 33.35], [-3.32, -0.43, 33.35], [-1.69, -0.6, 33.35], [-4.06, -1.93, 33.35], [-3.0, 1.92, 32.0], [-3.37, 4.61, 32.01], [-3.74, 0.41, 31.99], [-4.12, 3.1, 32.0], [-0.96, 0.92, 30.7], [-3.33, -0.43, 30.64], [-1.7, -0.6, 30.65], [-4.06, -1.94, 30.7], [-2.99, 1.94, 29.26], [-3.35, 4.59, 29.34], [-3.75, 0.41, 29.26], [-4.1, 3.1, 29.29], [-1.15, 0.98, 28.28], [-3.43, -0.56, 27.94], [-1.71, -0.5, 27.99], [-4.01, -1.99, 28.12], [-9.27, -0.13, 42.56], [-7.25, -3.63, 42.56], [-1.76, 4.49, 42.73], [-8.04, -4.92, 42.74], [-7.04, -1.09, 41.47], [-1.31, 3.6, 41.47], [-7.76, -2.61, 41.44], [-2.08, 2.1, 41.44], [-9.07, -0.09, 40.06], [-7.34, -3.45, 40.06], [-1.75, 4.43, 40.08], [-8.1, -4.95, 40.08], [-7.03, -1.1, 38.74], [-1.33, 3.6, 38.74], [-7.76, -2.61, 38.74], [-2.08, 2.09, 38.74], [-9.07, -0.09, 37.39], [-7.34, -3.45, 37.39], [-1.75, 4.44, 37.39], [-8.09, -4.95, 37.39], [-7.03, -1.1, 36.04], [-1.33, 3.6, 36.04], [-7.76, -2.61, 36.04], [-2.08, 2.09, 36.04], [-9.07, -0.09, 34.7], [-7.34, -3.45, 34.7], [-1.75, 4.44, 34.7], [-8.09, -4.95, 34.7], [-7.03, -1.1, 33.35], [-1.33, 3.6, 33.35], [-7.76, -2.61, 33.35], [-2.08, 2.09, 33.35], [-9.07, -0.1, 32.01], [-7.34, -3.45, 32.01], [-1.76, 4.44, 32.0], [-8.09, -4.96, 32.02], [-7.03, -1.1, 30.72], [-1.33, 3.61, 30.64], [-7.76, -2.6, 30.69], [-2.08, 2.09, 30.66], [-9.06, -0.09, 29.29], [-7.34, -3.43, 29.31], [-1.76, 4.46, 29.3], [-8.08, -4.95, 29.33], [-7.25, -1.16, 28.31], [-1.23, 3.54, 27.9], [-7.74, -2.56, 28.08], [-2.01, 2.15, 28.01], [-5.19, -2.14, 42.56], [-5.26, 0.4, 42.56], [-5.73, -3.56, 42.73], [-6.06, -0.9, 42.74], [-5.05, 2.94, 41.47], [-7.38, 1.59, 41.47], [-5.78, 1.42, 41.44], [-8.15, 0.08, 41.44], [-4.99, -2.11, 40.06], [-5.35, 0.58, 40.06], [-5.72, -3.62, 40.08], [-6.11, -0.93, 40.08], [-5.04, 2.93, 38.74], [-7.4, 1.59, 38.74], [-5.78, 1.42, 38.74], [-8.15, 0.08, 38.74], [-4.98, -2.11, 37.39], [-5.36, 0.58, 37.39], [-5.72, -3.62, 37.39], [-6.11, -0.93, 37.39], [-5.04, 2.93, 36.04], [-7.4, 1.59, 36.04], [-5.78, 1.42, 36.04], [-8.15, 0.08, 36.04], [-4.98, -2.11, 34.7], [-5.36, 0.58, 34.7], [-5.72, -3.62, 34.7], [-6.11, -0.93, 34.7], [-5.04, 2.93, 33.35], [-7.4, 1.59, 33.35], [-5.78, 1.42, 33.35], [-8.15, 0.08, 33.35], [-4.98, -2.11, 32.01], [-5.35, 0.58, 32.01], [-5.72, -3.62, 32.01], [-6.1, -0.92, 32.02], [-5.04, 2.94, 30.67], [-7.41, 1.58, 30.65], [-5.78, 1.42, 30.65], [-8.15, 0.07, 30.68], [-4.98, -2.14, 29.32], [-5.35, 0.57, 29.34], [-5.73, -3.62, 29.32], [-6.08, -0.92, 29.35], [-5.12, 2.93, 28.05], [-7.55, 1.61, 27.93], [-5.8, 1.44, 27.94], [-8.05, 0.11, 28.04]], "relaxed_positions_A": [[-1.0, 0.81, 8.14], [-4.81, -0.45, 7.66], [-2.55, 2.17, 7.98], [-3.58, -0.84, 8.99], [-3.65, 2.62, 8.99], [-4.73, 1.51, 9.29], [-2.02, 0.14, 9.51], [-4.5, 3.77, 8.43], [-3.07, 2.86, 10.39], [-4.51, -0.97, 10.68], [-0.76, 0.37, 10.9], [-1.86, 3.46, 11.66], [-5.7, 2.02, 11.76], [-1.9, -0.54, 12.03], [-4.53, 2.24, 13.23], [-2.81, -0.54, 13.23], [-3.5, -1.95, 13.23], [-2.91, 3.16, 13.23], [-3.94, 0.46, 13.23], [-1.97, -0.5, 14.49], [-5.66, 2.01, 14.73], [-1.84, 3.42, 14.77], [-0.79, 0.4, 15.64], [-4.61, -1.01, 15.68], [-3.02, 2.52, 15.91], [-3.48, -0.78, 17.18], [-3.86, 2.48, 17.18], [-4.55, 1.07, 17.18], [-1.86, 0.14, 17.18], [-4.99, 3.49, 17.18], [-3.02, 2.52, 18.44], [-4.61, -1.01, 18.67], [-0.79, 0.4, 18.71], [-1.84, 3.42, 19.58], [-5.66, 2.01, 19.62], [-1.97, -0.5, 19.86], [-4.53, 2.24, 21.12], [-2.81, -0.54, 21.12], [-3.5, -1.95, 21.12], [-2.91, 3.16, 21.12], [-3.94, 0.46, 21.12], [-1.95, -0.41, 22.38], [-5.75, 1.97, 22.44], [-1.85, 3.29, 22.68], [-0.56, 0.33, 23.55], [-4.8, -0.8, 23.47], [-2.94, 2.46, 24.06], [-3.47, -0.54, 24.69], [-4.21, 2.76, 24.84], [-5.01, 1.45, 24.92], [-1.72, -0.01, 25.01], [-5.09, 3.78, 24.14], [-4.06, 3.25, 26.3], [-3.99, -0.24, 26.44], [-3.19, 4.97, 26.36], [-6.08, 0.81, 8.14], [-9.89, -0.45, 7.66], [-5.53, -3.87, 7.98], [-8.66, -0.84, 8.99], [-6.62, -3.42, 8.99], [-7.71, -4.53, 9.29], [-7.09, 0.14, 9.51], [-7.48, -2.27, 8.43], [-6.05, -3.18, 10.39], [-9.59, -0.97, 10.68], [-5.84, 0.37, 10.9], [-4.84, -2.58, 11.66], [-8.68, -4.02, 11.76], [-6.98, -0.54, 12.03], [-7.51, -3.8, 13.23], [-7.88, -0.54, 13.23], [-8.58, -1.95, 13.23], [-5.89, -2.88, 13.23], [-9.01, 0.46, 13.23], [-7.05, -0.5, 14.49], [-8.64, -4.03, 14.73], [-4.82, -2.62, 14.77], [-5.87, 0.4, 15.64], [-9.69, -1.01, 15.68], [-6.0, -3.52, 15.91], [-8.56, -0.78, 17.18], [-6.83, -3.56, 17.18], [-7.53, -4.97, 17.18], [-6.94, 0.14, 17.18], [-7.96, -2.56, 17.18], [-6.0, -3.52, 18.44], [-9.69, -1.01, 18.67], [-5.87, 0.4, 18.71], [-4.82, -2.62, 19.58], [-8.64, -4.03, 19.62], [-7.05, -0.5, 19.86], [-7.51, -3.8, 21.12], [-7.88, -0.54, 21.12], [-8.58, -1.95, 21.12], [-5.89, -2.88, 21.12], [-9.01, 0.46, 21.12], [-7.14, -0.55, 22.43], [-8.58, -4.07, 22.65], [-4.8, -2.56, 22.68], [-6.16, 0.54, 23.52], [-9.63, -1.21, 23.63], [-5.6, -3.78, 23.94], [-8.46, -1.11, 25.16], [-6.56, -3.85, 25.17], [-7.28, -5.23, 25.04], [-6.85, -0.19, 25.2], [-7.61, -2.78, 25.02], [-5.72, -3.8, 26.44], [-9.58, -1.63, 26.52], [-5.67, 0.47, 26.41], [-3.2, 1.88, 42.57], [-3.28, 4.42, 42.57], [-3.74, 0.46, 42.75], [-4.08, 3.13, 42.75], [-0.97, 0.93, 41.48], [-3.3, -0.43, 41.48], [-1.69, -0.6, 41.45], [-4.06, -1.93, 41.45], [-3.0, 1.92, 40.08], [-3.37, 4.6, 40.07], [-3.73, 0.41, 40.09], [-4.13, 3.1, 40.09], [-0.96, 0.92, 38.75], [-3.32, -0.43, 38.75], [-1.69, -0.6, 38.75], [-4.06, -1.93, 38.75], [-3.0, 1.92, 37.4], [-3.37, 4.61, 37.4], [-3.74, 0.41, 37.4], [-4.12, 3.1, 37.4], [-0.96, 0.92, 36.06], [-3.32, -0.43, 36.06], [-1.69, -0.6, 36.06], [-4.06, -1.93, 36.06], [-3.0, 1.92, 34.71], [-3.37, 4.61, 34.71], [-3.74, 0.41, 34.71], [-4.12, 3.1, 34.71], [-0.96, 0.92, 33.36], [-3.32, -0.43, 33.36], [-1.69, -0.6, 33.36], [-4.06, -1.93, 33.36], [-3.0, 1.92, 32.0], [-3.37, 4.61, 32.01], [-3.74, 0.41, 32.0], [-4.12, 3.1, 32.01], [-0.96, 0.92, 30.7], [-3.33, -0.43, 30.64], [-1.7, -0.6, 30.65], [-4.06, -1.94, 30.7], [-2.99, 1.94, 29.25], [-3.35, 4.59, 29.33], [-3.75, 0.41, 29.26], [-4.1, 3.1, 29.29], [-1.15, 0.97, 28.26], [-3.43, -0.57, 27.94], [-1.71, -0.51, 27.99], [-4.0, -2.0, 28.12], [-9.27, -0.13, 42.57], [-7.25, -3.63, 42.57], [-1.76, 4.49, 42.75], [-8.04, -4.92, 42.75], [-7.04, -1.09, 41.48], [-1.31, 3.6, 41.48], [-7.76, -2.61, 41.45], [-2.08, 2.1, 41.45], [-9.07, -0.09, 40.08], [-7.34, -3.45, 40.07], [-1.75, 4.43, 40.09], [-8.1, -4.95, 40.09], [-7.03, -1.1, 38.75], [-1.33, 3.6, 38.75], [-7.77, -2.61, 38.75], [-2.08, 2.09, 38.75], [-9.07, -0.09, 37.4], [-7.34, -3.45, 37.4], [-1.75, 4.44, 37.4], [-8.09, -4.95, 37.4], [-7.03, -1.1, 36.06], [-1.33, 3.6, 36.06], [-7.77, -2.61, 36.06], [-2.08, 2.09, 36.06], [-9.07, -0.09, 34.71], [-7.34, -3.45, 34.71], [-1.75, 4.44, 34.71], [-8.09, -4.95, 34.71], [-7.03, -1.1, 33.36], [-1.33, 3.6, 33.36], [-7.77, -2.61, 33.36], [-2.08, 2.09, 33.36], [-9.07, -0.1, 32.01], [-7.34, -3.45, 32.02], [-1.76, 4.44, 32.01], [-8.09, -4.96, 32.02], [-7.03, -1.1, 30.72], [-1.33, 3.61, 30.64], [-7.76, -2.61, 30.7], [-2.08, 2.09, 30.66], [-9.07, -0.09, 29.28], [-7.34, -3.43, 29.31], [-1.76, 4.46, 29.3], [-8.08, -4.96, 29.33], [-7.25, -1.16, 28.31], [-1.24, 3.54, 27.89], [-7.74, -2.56, 28.08], [-2.01, 2.14, 28.0], [-5.19, -2.14, 42.57], [-5.26, 0.4, 42.57], [-5.73, -3.56, 42.75], [-6.06, -0.9, 42.75], [-5.05, 2.94, 41.48], [-7.38, 1.59, 41.48], [-5.78, 1.42, 41.45], [-8.15, 0.08, 41.45], [-4.99, -2.11, 40.08], [-5.36, 0.58, 40.07], [-5.72, -3.62, 40.09], [-6.11, -0.93, 40.09], [-5.04, 2.93, 38.75], [-7.4, 1.59, 38.75], [-5.78, 1.42, 38.75], [-8.15, 0.08, 38.75], [-4.99, -2.11, 37.4], [-5.36, 0.58, 37.4], [-5.72, -3.62, 37.4], [-6.11, -0.93, 37.4], [-5.04, 2.93, 36.06], [-7.4, 1.59, 36.06], [-5.78, 1.42, 36.06], [-8.15, 0.08, 36.06], [-4.99, -2.11, 34.71], [-5.36, 0.58, 34.71], [-5.72, -3.62, 34.71], [-6.11, -0.93, 34.71], [-5.04, 2.93, 33.36], [-7.4, 1.59, 33.36], [-5.78, 1.42, 33.36], [-8.15, 0.08, 33.36], [-4.98, -2.11, 32.02], [-5.35, 0.59, 32.01], [-5.72, -3.62, 32.01], [-6.1, -0.92, 32.03], [-5.04, 2.94, 30.67], [-7.41, 1.58, 30.66], [-5.78, 1.42, 30.65], [-8.15, 0.07, 30.68], [-4.98, -2.14, 29.32], [-5.36, 0.57, 29.33], [-5.73, -3.63, 29.32], [-6.08, -0.92, 29.34], [-5.11, 2.92, 28.04], [-7.54, 1.61, 27.93], [-5.8, 1.44, 27.94], [-8.05, 0.11, 28.03]], "largest_force_eV_per_A": 0.023}, "notes_on_the_results": {"warnings": ["The joined cell has rearranged, moving an atom of Ga in Ga₃PO₇ by 1.5 Å, and another search could end elsewhere.", "Alone, the slab of Ga₃PO₇ has rearranged, moving an atom of Ga by 1.8 Å. Its bare levels are that slab's, and the work is measured against it.", "The method joins the film to the table's slab again only where under 0.5 J/m² of work is left, so this joined cell is the search's own, and may not be the lowest. A lower one would have a higher work, and could have another line-up and dipole.", "The comparison with measurements had each search's own bare slabs and joined cell, so it doesn't test a work that is found this way."]}, "run_times": ["structure search with the learned potential PET-MAD and D3 (254 atoms): 1,043 s on 16 vCPUs (AMD EPYC).", "r²SCAN+rVV10 potentials and edges of a bulk crystal in our DFT code, 2 runs (4 to 11 atoms): 3 to 20 s each on 16 vCPUs (AMD EPYC).", "HSE06 band edges of a bulk crystal in our DFT code, 2 runs (4 to 11 atoms): 4 to 11 s each on 16 vCPUs (AMD EPYC).", "r²SCAN+rVV10 relaxation of a slab in our DFT code, 5 runs (110 to 254 atoms): 64 to 383 s each on 16 vCPUs (AMD EPYC, Intel Xeon).", "r²SCAN+rVV10 single point of a slab in our DFT code, 5 runs (110 to 254 atoms): 35 to 196 s each on 16 vCPUs (AMD EPYC, Intel Xeon).", "r²SCAN+rVV10 single point of the table's slab in our DFT code (110 atoms): 443 s on 16 vCPUs (Intel Xeon).", "HSE06 band edges of Ga₃PO₇, at listed points and over the zone, in our DFT code (11 atoms): 16 s on 16 vCPUs (AMD EPYC).", "HSE06 band edges of BeO, at listed points and over the zone, in our DFT code (4 atoms): 6 s on 16 vCPUs (AMD EPYC)."]}